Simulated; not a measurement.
{"property": "how strain changes a point defect's energies", "host": "zinc-blende BAs", "formula": "BAs", "defect": "Mn on a site of B", "symbol": "Mn_B", "method": "Plane-wave PAW DFT, in a supercell of 256 sites with one k-point away from Γ, Gaussian smearing of 0.01 eV and no symmetry, at 0 K and without vibrations, dispersion or spin–orbit coupling. Each charge starts from its own lowest site, structure and spin, which a search of many sites, rebonded shapes and random moves had found in r²SCAN and HSE06, without strain. HSE06 relaxed the atoms to 0.005 eV/Å without strain, and to 0.01 at each strain of the series. DD-r²SCAN and r²SCAN each moved the atoms again, without strain. Each method has its own lattice and elastic constants, and its cutoff's middle is 390 eV in HSE06, 570 eV in DD-r²SCAN and 570 eV in r²SCAN. DD-r²SCAN is a dielectric-dependent global hybrid on r²SCAN, whose 10.7% of exact exchange is the inverse of r²SCAN's optical permittivity. G₀W₀ gives only the slope of the host's gap, on r²SCAN's orbitals and lattice and among 6×6×6 k-points. Each relaxed cell was searched for lower electronic states, with an open shell's net spin held. A strained one starts from the unstrained structure and magnetic order, so another form may come lower under strain. Dipoles come from the stress less the perfect supercell's, averaged over the defect's own symmetry. Charged formation energies have Kumagai and Oba's correction, with r²SCAN's static permittivity and its slope in the strain. Their dipoles take the band edge's own slope, in place of the program's estimated offset.", "known_error": "Against measurements, and as a share of their mean size, HSE06 missed the volumes of 12 dopants in Si, Ge, GaAs and diamond by 20% on average, the pressure shifts of 16 levels in Si, Ge, GaAs and InP by 19%, and the traceless dipoles of 6 defects in Si and diamond by 26%, with every clear sign right. Most of those levels' shifts are largely the band's own. No other host was checked, and so no oxide or nitride.", "definitions": "Strain and stress are positive in tension. The conventional cell's a lies along x and its b in the plane of x and y, and tensors are listed as xx, yy, zz, yz, xz and xy. The elastic dipole is minus the formation energy's slope in the strain, with the atoms' chemical potentials fixed. The relaxation volume is that energy's slope in the pressure, where 1 Å³ is 6.24 meV/GPa. It's the crystal's change of volume at a fixed number of sites. An atom's listed neighbours are only its nearest, and may leave out bonds that are over about a tenth longer. A charged defect's values depend on where its electrons go, and have the Fermi level tied to the valence band's top unless they name the conduction band. Where a strain splits either edge, dipoles and slopes take its mean, while the series takes the highest valence state and the lowest conduction one. Under biaxial strain the crystal is a film on the named plane with a free face, and under uniaxial stress a bar along the named direction with free sides, both by linear elasticity. Slopes are for the printed orientation under each equivalent plane or direction. The series takes at each sign the one that lowers the energy most, as if the defect could turn. Each charge is oriented and turned by itself, so the difference of two charges' printed slopes needn't be a level's.", "notes": ["At a biaxial strain of -1% in HSE06, the charge +1 may have changed its form, as its energy is 32 meV lower than the stresses account for.", "In DD-r²SCAN and r²SCAN the dipole of the charge 0 has other axes than in HSE06, so that state has turned or taken another distortion.", "At a biaxial strain of -1% in HSE06, the charge 0 may have changed its form, as its energy is 18 meV lower than the stresses account for.", "At a biaxial strain of +1% in HSE06, the charge 0 may have changed its form, as its energy is 31 meV lower than the stresses account for."], "host_crystal": {"space_group": "F-43m", "a_b_c_Å": {"HSE06": [4.771, 4.771, 4.771], "DD-r²SCAN": [4.773, 4.773, 4.773], "r²SCAN": [4.784, 4.784, 4.784]}, "volume_per_atom_Å3": {"HSE06": 13.58, "DD-r²SCAN": 13.59, "r²SCAN": 13.69}, "bulk_modulus_GPa": {"HSE06": 146, "DD-r²SCAN": 145, "r²SCAN": 141}, "elastic_constants_in_HSE06_GPa": {"C11": 296, "C12": 71, "C44": 160}, "band_gap_eV": {"HSE06": 1.82, "DD-r²SCAN": 1.87, "r²SCAN": 1.38}, "gap_under_pressure_meV_per_GPa": {"HSE06": -6.7, "DD-r²SCAN": -6.5, "r²SCAN": -7.1, "G₀W₀": -5.5}, "dipole_to_add_per_unit_charge_for_the_conduction_band_in_HSE06_eV": [-1.0, -1.0, -1.0, 0.0, 0.0, 0.0]}, "states": [{"charge": 1, "net_spin_μB": 3, "structure_in_HSE06": {"point_group_within_0.04_Å": "mm2", "in_words": "One Mn has 4 As at 2.31 to 2.35 Å, and lies on a site of B, which in the perfect crystal has 4 neighbours at a mean 2.07 Å. The largest moments, in μB, are 3.75 on Mn, -0.10 on As and -0.10 on As.", "nearest_atoms_Å": ["Mn 0.00 0.00 0.00", "As -1.22 1.38 -1.38", "As -1.22 -1.38 1.39", "As 1.42 -1.33 -1.33", "As 1.42 1.33 1.33"]}, "Bader_charges_and_volumes_in_HSE06": "Mn +0.80 e and 12.9 Å³; the perfect host's As -0.20 e and 18.5 Å³; the perfect host's B +0.20 e and 8.7 Å³", "elastic_dipole_eV": {"HSE06": [11.9, 16.6, 16.6, -5.3, 0.0, 0.0], "DD-r²SCAN": [11.5, 16.2, 16.2, -5.2, 0.0, 0.0], "r²SCAN": [10.5, 15.1, 15.1, -5.2, 0.0, 0.0]}, "relaxation_volume_Å3": {"HSE06": 16.5, "DD-r²SCAN": 16.2, "r²SCAN": 15.5}, "relaxation_volume_with_the_Fermi_level_at_the_conduction_band_Å3": {"HSE06": 15.5, "DD-r²SCAN": 15.2, "r²SCAN": 14.4}, "slopes_of_the_formation_energy": {"meV_per_%_of_biaxial_strain": {"(0 0 1), (0 1 0)": {"HSE06": -206, "DD-r²SCAN": -203, "r²SCAN": -187}, "(1 0 0)": {"HSE06": -274, "DD-r²SCAN": -271, "r²SCAN": -255}}, "meV_per_%_of_strain_under_uniaxial_stress": {"[1 1 0], [1 -1 0], [1 0 -1], [1 0 1]": {"HSE06": -101, "DD-r²SCAN": -100, "r²SCAN": -92}, "[0 1 1]": {"HSE06": -81, "DD-r²SCAN": -80, "r²SCAN": -72}, "[0 1 -1]": {"HSE06": -188, "DD-r²SCAN": -187, "r²SCAN": -178}}}}, {"charge": 0, "net_spin_μB": 4, "structure_in_HSE06": {"point_group_within_0.04_Å": "m", "in_words": "One Mn has 4 As at 2.31 to 2.35 Å, and lies on a site of B, which in the perfect crystal has 4 neighbours at a mean 2.07 Å. The largest moments, in μB, are 3.93 on Mn.", "nearest_atoms_Å": ["Mn 0.00 0.00 0.00", "As -1.29 1.44 -1.27", "As 1.44 -1.29 -1.27", "As -1.30 -1.30 1.41", "As 1.38 1.37 1.33"]}, "Bader_charges_and_volumes_in_HSE06": "Mn +0.82 e and 12.8 Å³", "elastic_dipole_eV": {"HSE06": [16.8, 16.8, 12.8, -3.7, -3.7, -2.1], "DD-r²SCAN": [18.2, 18.2, 9.0, 0.0, 0.0, 0.0], "r²SCAN": [17.2, 17.2, 8.2, 0.0, 0.0, 0.0]}, "relaxation_volume_Å3": {"HSE06": 17.0, "DD-r²SCAN": 16.8, "r²SCAN": 16.2}, "slopes_of_the_formation_energy": {"meV_per_%_of_biaxial_strain": {"(0 0 1)": {"HSE06": -274, "DD-r²SCAN": -323, "r²SCAN": -307}, "(0 1 0), (1 0 0)": {"HSE06": -215, "DD-r²SCAN": -188, "r²SCAN": -175}}, "meV_per_%_of_strain_under_uniaxial_stress": {"[1 1 0]": {"HSE06": -113, "DD-r²SCAN": -159, "r²SCAN": -151}, "[1 -1 0]": {"HSE06": -156, "DD-r²SCAN": -159, "r²SCAN": -151}, "[1 0 -1], [0 1 -1]": {"HSE06": -143, "DD-r²SCAN": -93, "r²SCAN": -86}, "[0 1 1], [1 0 1]": {"HSE06": -69, "DD-r²SCAN": -93, "r²SCAN": -86}}}}, {"charge": -1, "net_spin_μB": 5, "structure_in_HSE06": {"point_group_within_0.04_Å": "-43m", "in_words": "One Mn has 4 As at 2.33 Å, and lies on a site of B, which in the perfect crystal has 4 neighbours at a mean 2.07 Å. The largest moments, in μB, are 4.19 on Mn.", "nearest_atoms_Å": ["Mn 0.00 0.00 0.00", "As 1.34 1.34 1.34", "As 1.34 -1.34 -1.34", "As -1.34 1.34 -1.34", "As -1.34 -1.34 1.34"]}, "Bader_charges_and_volumes_in_HSE06": "Mn +0.83 e and 12.8 Å³", "elastic_dipole_eV": {"HSE06": [16.4, 16.4, 16.4, 0.0, 0.0, 0.0], "DD-r²SCAN": [16.1, 16.1, 16.1, 0.0, 0.0, 0.0], "r²SCAN": [15.1, 15.1, 15.1, 0.0, 0.0, 0.0]}, "relaxation_volume_Å3": {"HSE06": 18.0, "DD-r²SCAN": 17.8, "r²SCAN": 17.3}, "relaxation_volume_with_the_Fermi_level_at_the_conduction_band_Å3": {"HSE06": 19.1, "DD-r²SCAN": 18.9, "r²SCAN": 18.4}, "slopes_of_the_formation_energy": {"meV_per_%_of_biaxial_strain": {"(0 0 1), (0 1 0), (1 0 0)": {"HSE06": -249, "DD-r²SCAN": -248, "r²SCAN": -233}}, "meV_per_%_of_strain_under_uniaxial_stress": {"[1 1 0], [1 -1 0], [1 0 -1], [0 1 1], [0 1 -1], [1 0 1]": {"HSE06": -122, "DD-r²SCAN": -122, "r²SCAN": -115}}}}], "levels": [{"transition": "(+1/0)", "notes": ["In r²SCAN it lies outside the gap."], "above_the_valence_band_eV": {"HSE06": 0.03, "DD-r²SCAN": 0.08, "r²SCAN": -0.02}, "growth_of_its_distance_from_the_valence_band_meV_per_GPa": {"HSE06": 3, "DD-r²SCAN": 3, "r²SCAN": 4}, "growth_of_its_distance_from_the_conduction_band_meV_per_GPa": {"HSE06": -9, "DD-r²SCAN": -10, "r²SCAN": -11}}, {"transition": "(0/-1)", "above_the_valence_band_eV": {"HSE06": 0.48, "DD-r²SCAN": 0.56, "r²SCAN": 0.46}, "growth_of_its_distance_from_the_valence_band_meV_per_GPa": {"HSE06": 6, "DD-r²SCAN": 7, "r²SCAN": 7}, "growth_of_its_distance_from_the_conduction_band_meV_per_GPa": {"HSE06": -13, "DD-r²SCAN": -13, "r²SCAN": -14}}], "agreement_of_the_methods": "Each of the defect's volumes and slopes has 3 methods. Of the 22 that aren't close to zero, they agree on every sign, and their range is a median 7% of the largest size. They agree on the order of the charges' volumes.", "series_in_HSE06": {"hydrostatic_pressure": {"volume_change_%": [-1.5, 0.0, 1.5], "pressure_GPa": [2.26, 0.0, -2.11], "band_gap_eV": [1.804, 1.819, 1.834], "charge_+1": {"change_in_formation_energy_meV": [228, 0, -224], "the_same_at_the_conduction_band_meV": [212, 0, -209], "mean_distance_from_Mn_to_its_4_nearest_As_Å": [2.317, 2.329, 2.341]}, "charge_0": {"change_in_formation_energy_meV": [234, 0, -229], "mean_distance_from_Mn_to_its_4_nearest_As_Å": [2.313, 2.324, 2.336]}, "charge_-1": {"change_in_formation_energy_meV": [248, 0, -244], "mean_distance_from_Mn_to_its_4_nearest_As_Å": [2.315, 2.326, 2.336]}, "(+1/0)_above_the_valence_band_eV": [0.034, 0.028, 0.022], "(0/-1)_above_the_valence_band_eV": [0.498, 0.484, 0.47]}, "biaxial_strain_on_(0 0 1)_unless_another_is_named": {"strain_%": [-2.0, -1.0, 0.0, 1.0, 2.0], "stress_GPa": [-7.17, -3.45, 0.0, 3.2, 6.18], "volume_change_per_unit_strain": 1.52, "band_gap_eV": [1.547, 1.685, 1.819, 1.603, 1.396], "rise_of_the_valence_top_beyond_its_mean_slope_meV": [111, 53, 0, 99, 195], "what_spin–orbit_coupling_would_add_to_that_rise_meV": [-2, -1, 0, -33, -47], "charge_+1": {"plane": ["(0 0 1)", "(0 0 1)", null, "(1 0 0)", "(1 0 0)"], "change_in_formation_energy_meV": [334, 179, 0, -180, -373], "the_same_at_the_conduction_band_meV": [62, 45, 0, -396, -797], "mean_distance_from_Mn_to_its_4_nearest_As_Å": [2.302, 2.315, 2.329, 2.341, 2.352]}, "charge_0": {"plane": ["(0 1 0)", "(0 1 0)", null, "(0 0 1)", "(0 0 1)"], "change_in_formation_energy_meV": [347, 178, 0, -330, -654], "mean_distance_from_Mn_to_its_4_nearest_As_Å": [2.299, 2.311, 2.324, 2.333, 2.344]}, "charge_-1": {"change_in_formation_energy_meV": [374, 193, 0, -352, -704], "mean_distance_from_Mn_to_its_4_nearest_As_Å": [2.304, 2.315, 2.326, 2.337, 2.348]}, "(+1/0)_above_the_valence_band_eV": [0.041, 0.027, 0.028, -0.122, -0.252], "notes": ["At +1% and +2%, (+1/0) lies in the valence band, so the charge +1 isn't stable in the gap there, though the supercell holds it."], "(0/-1)_above_the_valence_band_eV": [0.511, 0.499, 0.484, 0.462, 0.434]}, "uniaxial_stress_along_[1 1 0]_unless_another_is_named": {"strain_%": [-1.0, 0.0, 1.0], "stress_GPa": [-3.36, 0.0, 3.17], "volume_change_per_unit_strain": 0.75, "band_gap_eV": [1.709, 1.819, 1.705], "rise_of_the_valence_top_beyond_its_mean_slope_meV": [70, 0, 48], "what_spin–orbit_coupling_would_add_to_that_rise_meV": [-26, 0, -14], "charge_+1": {"direction": ["[0 1 1]", null, "[0 1 -1]"], "change_in_formation_energy_meV": [144, 0, -141], "the_same_at_the_conduction_band_meV": [33, 0, -255], "mean_distance_from_Mn_to_its_4_nearest_As_Å": [2.323, 2.329, 2.334]}, "charge_0": {"direction": ["[0 1 1]", null, "[1 -1 0]"], "change_in_formation_energy_meV": [35, 0, -168], "mean_distance_from_Mn_to_its_4_nearest_As_Å": [2.318, 2.324, 2.328]}, "charge_-1": {"change_in_formation_energy_meV": [48, 0, -174], "mean_distance_from_Mn_to_its_4_nearest_As_Å": [2.32, 2.326, 2.331]}, "(+1/0)_above_the_valence_band_eV": [-0.081, 0.028, 0.002], "notes": ["At -1%, (+1/0) lies in the valence band, so the charge +1 isn't stable in the gap there, though the supercell holds it."], "(0/-1)_above_the_valence_band_eV": [0.498, 0.484, 0.478]}}, "run_times": ["HSE06 relaxation and search for lower states of the perfect supercell, in the DFT code (256 atoms): 41 s on one H200.", "HSE06 relaxation and search for lower states, in the DFT code, 5 runs (256 atoms): 49 to 102 s each on one H100.", "HSE06 relaxations and searches for lower states under strain of the perfect supercell, in the DFT code, 4 runs (256 atoms): 72 to 138 s each on one H200.", "HSE06 relaxations and searches for lower states under strain of the perfect supercell, in the DFT code, 4 runs (256 atoms): 83 to 147 s each on one H100.", "HSE06 relaxations and searches for lower states under strain, in the DFT code, 3 runs (256 atoms): 328 to 502 s each on one H100.", "DD-r²SCAN relaxation and search for lower states of the perfect supercell, in the DFT code (256 atoms): 87 s on one H200.", "DD-r²SCAN relaxation and search for lower states, in the DFT code, 3 runs (256 atoms): 98 to 174 s each on one H100.", "r²SCAN relaxation and search for lower states of the perfect supercell, in the DFT code (256 atoms): 246 s on 32 vCPUs (AMD EPYC).", "r²SCAN relaxation and search for lower states, in the DFT code, 3 runs (256 atoms): 379 to 634 s each on 32 vCPUs (AMD EPYC 9755)."]}